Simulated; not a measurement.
{"material": "amorphous Si₈₆Al₈Ti₆ oxynitride with 29% N", "family": "silicate, aluminate and oxynitride glasses", "design": {"Al": 8, "Mg": 0, "Sr": 0, "La": 0, "Y": 0, "Sc": 0, "Ta": 0, "Ti": 6, "nitrogen": 29}, "nominal_atomic_percent": {"Si": 31.71, "Al": 2.95, "Ti": 2.21, "O": 44.82, "N": 18.31}, "method": "One small cell of this glass, which a learned potential quenched from the melt. r²SCAN in the DFT code relaxed the atoms without spin, in a cell whose volume the potential had set, and HSE06 was run on the result. A gap lies between a cell's highest filled and lowest empty levels at Γ, so tail and defect states count. The formation energy is from the elements' crystals and O₂ and N₂ molecules, with no correction. The quench is many orders of magnitude faster than any real melt's, and the glass has no hydrogen or pores, so a deposited film may be denser or lighter. This composition may crystallise, unmix or lose nitrogen when it is really melted.", "check_against_measurements": "None of these values has been checked against measurements.", "atoms_in_the_cell": {"Al": 2, "N": 14, "O": 36, "Si": 25, "Ti": 2}, "shows_crystalline_order": false, "formation_energy_ev_per_atom": -2.341, "r2scan_gap_ev": 1.782, "hse06_gap_ev": 2.985, "relaxation": {"converged": true, "steps": 7, "energy_change_ev": -0.127, "largest_force_left_ev_per_angstrom": 0.018}, "structure_from_the_learned_potential": {"cubic_cell_side_angstrom": 10.125, "positions_angstrom": {"Al": [[6.233, 6.61, 10.067], [6.134, 6.949, 7.285]], "N": [[1.719, 7.457, 7.032], [6.512, 5.671, 8.523], [2.116, 0.209, 7.479], [7.572, 7.93, 0.15], [6.362, 0.497, 9.672], [9.42, 1.52, 2.401], [1.32, 5.435, 3.132], [8.135, 4.082, 6.702], [8.949, 5.97, 4.422], [9.574, 1.78, 5.238], [3.018, 5.191, 5.828], [6.468, 7.337, 3.323], [4.999, 8.122, 0.376], [8.228, 9.58, 3.974]], "O": [[7.759, 0.565, 6.594], [6.534, 9.761, 1.995], [5.408, 3.982, 6.699], [2.043, 2.729, 9.61], [0.248, 4.323, 5.809], [0.712, 0.053, 3.601], [3.531, 9.244, 2.536], [1.635, 2.691, 3.829], [9.684, 8.943, 1.459], [7.193, 2.618, 1.144], [3.137, 7.916, 4.823], [6.514, 8.579, 7.704], [7.23, 6.478, 5.963], [4.772, 0.794, 7.11], [2.52, 7.183, 1.269], [0.465, 0.846, 9.725], [3.978, 5.85, 2.996], [3.141, 0.388, 5.01], [0.398, 8.885, 8.423], [3.076, 2.658, 6.43], [2.919, 4.598, 0.968], [0.058, 6.892, 9.732], [6.35, 4.977, 3.837], [0.053, 2.592, 7.824], [9.593, 3.204, 0.205], [2.599, 9.44, 0.03], [3.533, 4.405, 8.465], [9.056, 4.031, 2.605], [4.66, 2.707, 0.137], [9.189, 6.459, 1.837], [6.754, 2.85, 8.652], [5.4, 9.499, 4.387], [4.481, 7.107, 6.892], [9.996, 9.293, 5.943], [5.918, 5.494, 1.228], [9.449, 6.468, 7.273]], "Si": [[0.416, 7.168, 8.195], [6.703, 4.2, 7.72], [6.213, 2.17, 10.039], [3.356, 3.627, 9.889], [9.444, 9.942, 2.699], [1.164, 9.073, 6.829], [9.113, 7.588, 0.703], [0.481, 2.425, 9.369], [3.111, 6.898, 6.135], [3.808, 4.08, 6.883], [5.572, 5.918, 2.716], [1.548, 9.987, 9.102], [3.304, 1.029, 6.508], [3.785, 9.267, 4.152], [2.636, 5.775, 2.054], [6.388, 9.151, 0.473], [6.661, 9.048, 3.444], [3.489, 8.485, 1.059], [9.715, 5.472, 2.967], [7.27, 6.241, 4.342], [0.382, 1.675, 3.769], [8.753, 2.824, 1.567], [9.466, 3.019, 6.436], [8.822, 0.209, 5.441], [8.878, 5.519, 6.092]], "Ti": [[6.371, 0.177, 7.75], [1.773, 4.339, 4.657]]}}, "structure_relaxed_by_dft": {"cubic_cell_side_angstrom": 10.125, "positions_angstrom": {"Al": [[6.214, 6.594, 10.079], [6.125, 6.956, 7.292]], "N": [[1.736, 7.447, 7.043], [6.476, 5.67, 8.517], [2.131, 0.213, 7.474], [7.554, 7.905, 0.167], [6.358, 0.486, 9.671], [9.422, 1.526, 2.379], [1.322, 5.419, 3.137], [8.142, 4.073, 6.714], [8.946, 5.955, 4.427], [9.587, 1.778, 5.23], [3.016, 5.177, 5.82], [6.485, 7.342, 3.328], [4.993, 8.113, 0.413], [8.222, 9.603, 3.982]], "O": [[7.823, 0.56, 6.641], [6.57, 9.761, 1.998], [5.417, 3.964, 6.68], [2.052, 2.732, 9.598], [0.249, 4.309, 5.781], [0.694, 0.057, 3.587], [3.523, 9.246, 2.544], [1.631, 2.688, 3.849], [9.647, 8.946, 1.47], [7.185, 2.628, 1.135], [3.108, 7.931, 4.83], [6.482, 8.6, 7.712], [7.25, 6.475, 5.98], [4.785, 0.803, 7.112], [2.509, 7.181, 1.283], [0.454, 0.857, 9.707], [3.977, 5.851, 3.006], [3.132, 0.387, 5.022], [0.397, 8.899, 8.373], [3.069, 2.658, 6.448], [2.926, 4.621, 0.948], [0.077, 6.92, 9.745], [6.346, 4.987, 3.853], [0.073, 2.612, 7.809], [9.581, 3.208, 0.189], [2.569, 9.418, 0.028], [3.558, 4.413, 8.459], [9.061, 4.028, 2.6], [4.663, 2.714, 0.126], [9.176, 6.451, 1.84], [6.748, 2.838, 8.644], [5.387, 9.482, 4.389], [4.483, 7.085, 6.864], [10.032, 9.286, 5.904], [5.918, 5.48, 1.242], [9.461, 6.435, 7.307]], "Si": [[0.422, 7.188, 8.198], [6.693, 4.197, 7.726], [6.212, 2.162, 10.033], [3.37, 3.633, 9.878], [9.422, 9.954, 2.7], [1.183, 9.081, 6.814], [9.096, 7.591, 0.711], [0.484, 2.438, 9.358], [3.114, 6.89, 6.116], [3.823, 4.073, 6.88], [5.581, 5.914, 2.724], [1.546, 9.994, 9.092], [3.326, 1.036, 6.511], [3.778, 9.273, 4.153], [2.651, 5.774, 2.056], [6.381, 9.145, 0.485], [6.656, 9.053, 3.448], [3.479, 8.484, 1.066], [9.711, 5.465, 2.966], [7.269, 6.248, 4.348], [0.38, 1.681, 3.753], [8.741, 2.831, 1.555], [9.465, 3.011, 6.424], [8.837, 0.213, 5.449], [8.856, 5.527, 6.104]], "Ti": [[6.384, 0.19, 7.75], [1.765, 4.338, 4.659]]}}, "run_times": ["a learned potential's quench at 7 K/ps in LAMMPS, 4 melts to a run, 4 runs (399 to 404 atoms): 4,977 to 5,112 s each on 4 vCPUs (AMD EPYC).", "a learned potential's quench of 6 small cells in LAMMPS (79 atoms): 254 s on 4 vCPUs (AMD EPYC).", "r²SCAN relaxation, 6 runs (76 to 81 atoms): 14 to 73 s each on 16 vCPUs (AMD EPYC).", "r²SCAN single point, 6 runs (76 to 81 atoms): 8 to 11 s each on 16 vCPUs (AMD EPYC).", "HSE06 single point, 6 runs (76 to 81 atoms): 17 to 24 s each on 16 vCPUs (AMD EPYC)."]}